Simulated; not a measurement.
{"formula": "Fr3SeF7", "space_group": "P4/mbm", "property": "relaxed structure and formation energy", "method": {"name": "r²SCAN", "program": "dft", "known_error": "On oxides and halides in our tests, it missed measured formation enthalpies by 0.07 eV per atom and volumes by 1% on average."}, "notes": ["A learned potential took the relaxation's first steps, and DFT finished it. No distortion of lower symmetry was looked for, except any that an order of spins or orbitals brings, so the crystal may be unstable against one.", "The values with spin–orbit coupling rest on a further run, with no atom moved. All the others leave it out.", "The hull is built from a list of measured and predicted phases of these elements, in the same method. Most of those were relaxed by a learned potential and then loosely by DFT, which in a few left the potential's cell as it was.", "A label such as Fr1 counts that element's sites, in the structure's order.", "Our list of phases has no other structure of this formula, so none was compared.", "Nearly all the compounds of Fr from which the hull is built are copies of like elements' compounds, so a missing competing phase is likelier than usual.", "Francium has no stable isotope, so this crystal is radioactive.", "The gap of a halide in r²SCAN is typically 25 to 35% too narrow, by our tests.", "With spin–orbit coupling a gap in r²SCAN is usually too narrow, so it needn't be nearer the real one than the gap without."], "structure": {"cell": {"a": 8.635, "c": 6.522}, "sites": [["Fr", "2a", 0, 0, 0], ["Fr", "4h", 0.1913, 0.6913, 0.5], ["Se", "2d", 0, 0.5, 0], ["F", "2b", 0, 0, 0.5], ["F", "4g", 0.1592, 0.6592, 0], ["F", "8k", 0.3886, 0.8886, 0.2137]], "relaxed_in": "r²SCAN", "before_relaxation": {"source": "a guess, made by putting other elements into another crystal's structure, with its cell estimated from like compounds, by learned potentials and a fit to DFT's volumes", "space_group": "P4/mbm", "cell": {"a": 8.688, "c": 6.448}, "sites": [["Fr", "2a", 0, 0, 0], ["Fr", "4h", 0.1915, 0.6915, 0.5], ["Se", "2d", 0, 0.5, 0], ["F", "2b", 0, 0, 0.5], ["F", "4g", 0.1619, 0.6619, 0], ["F", "8k", 0.3869, 0.8869, 0.2204]]}}, "values": {"formation_energy_eV_per_atom": -2.441, "energy_above_hull_meV_per_atom": 0, "band_gap_eV": 4.83, "gap_is_direct": false, "least_direct_gap_eV": 4.91, "density_g_per_cm3": 6.02, "volume_Å3_per_atom": 22.1, "magnetic_order": "none", "formation_energy_with_spin_orbit_eV_per_atom": -2.439, "band_gap_with_spin_orbit_eV": 4.72, "least_direct_gap_with_spin_orbit_eV": 4.72, "dimensions_of_bonding": 3, "is_polar": false, "nearest_neighbours_Å": {"Se–F": 1.94, "Fr–F": 3.05}, "neighbours": {"Fr1": "14 F (4 at 3.25, 2 at 3.26 and 8 at 3.76 Å)", "Fr2": "10 F at 3.05 to 3.29 Å", "Se": "6 F (2 at 1.94 and 4 at 1.95 Å) [SeF₆ octahedron]", "F1": "6 Fr (4 at 3.14 and 2 at 3.26 Å)", "F2": "1 Se at 1.94 Å and 4 Fr (2 at 3.25 and 2 at 3.28 Å)", "F3": "1 Se at 1.95 Å and 5 Fr (1 at 3.05, 2 at 3.29 and 2 at 3.76 Å)"}, "lowest_mixture_of_other_formulas": [{"formula": "Fr2SeF6", "space_group": "P-3m1", "share_of_atoms": 0.818, "formation_energy_eV_per_atom": -2.365, "structure_is_by_analogy": true}, {"formula": "FrF", "space_group": "Fm-3m", "share_of_atoms": 0.182, "formation_energy_eV_per_atom": -2.761, "structure_is_by_analogy": true}], "energy_above_that_mixture_meV_per_atom": -4}, "notes_on_the_results": {"notes": ["The formation energy is relative to bcc Fr (a calculated form, as the solid has never been made), trigonal Se and F₂ molecules.", "The relaxed crystal is itself among the listed phases, one built by analogy with a form of Cs₃SeF₇.", "No moments survive from a start with parallel spins.", "The band gap is indirect, from Γ to M. The least direct gap lies at M."]}, "run_times": {"relaxation_and_ground_state": ["The learned potential PET-MAD, first guess at the structure, which DFT may not use (22 atoms): 16 s on 4 vCPUs (AMD EPYC).", "r²SCAN single point, 3 runs (22 atoms): from 36 s (3×3×3 k-mesh) to 2.0 min (24 k-points, spin-polarised) on 4 vCPUs (Intel Xeon), summing to 3.7 min.", "r²SCAN relaxation (22 atoms, 24 k-points, 6 steps): 2.8 min on 4 vCPUs (Intel Xeon).", "r²SCAN single point with band energies, 2 runs (22 atoms, 24 k-points): 8 s (bands at 23 k-points) and 29 s (bands at 59 k-points) on 16 vCPUs.", "r²SCAN single point with band energies (22 atoms, 24 k-points, bands at 12 k-points): 49 s on 4 vCPUs (Intel Xeon).", "r²SCAN+SOC single point with band energies, 2 runs (22 atoms, 3×3×3 k-mesh): 2.6 min (bands at 11 k-points) and 12 min (with a search for the band edges over many further k-points) on 16 vCPUs (Intel Xeon).", "Together these used 4.6 vCPU-hours."]}}